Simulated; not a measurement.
{"material": "Pm-3m LaPd₃(111) on R-3m GeSb₂Te₄(0001)", "family": "metals on semiconductors and insulators", "design": {"substrate": "GeSb2Te4", "film": "LaPd3", "fit": 1}, "method": "One abrupt interface between two stoichiometric slabs in vacuum, at 0 K, with the film strained to the substrate. Indices are on the axes of each space group's standard setting. Each crystal was relaxed beforehand in r²SCAN+rVV10 in VASP. The learned potential PET-MAD ranked its faces and endings, and with D3 chose the arrangement, and but for magnetic metals and some other magnets set the film's thinning and inner displacements and each slab's far face, which DFT holds as they are. r²SCAN+rVV10 in our DFT code (PAW, 480 eV, dipole correction) relaxed up to 6 Å on each side of the interface, and the same atoms of each slab alone, for up to three pairs of endings. The values are those of the pair with the highest work of separation less the cost of its two cuts, which is the potential's less what the bare slabs gain in DFT. Band edges are those of the unstrained bulk crystals in HSE06, plus any spin–orbit shift, lined up by the atoms' potentials in each slab's middle, and followed to the interface along any field there. The spin–orbit shifts of GeSb₂Te₄ are HSE06's own, on that build. They're how far the whole zone's edges move, against the mean potential, when the coupling is turned on.", "check_against_measurements": {"summary": "The barriers were compared with published measurements on 249 pairs, whatever face was measured and with a pair's two barriers related by its measured gap, and were 0.45 eV off for electrons and 0.53 for holes (root mean square), with the largest misses on wide gaps. Their differences between two substrates under one metal beat predicting none, though for electrons only narrowly without the gaps of over 5 eV, but those between two metals on one substrate didn't: they were 0.44 eV off against 0.38, though 70% of those measured at 0.2 eV or more had the right sign. The works were compared with those of 62 pairs, mostly from liquid drops on ceramics or glass and then raised by 28% (the median by which the solid metals' calculated surface energies exceed their liquids' measured surface tensions), and were 0.76 J/m² too high on average, most of all on nitrides, SiC and diamond, and their differences were worse than predicting none (1.04 against 0.54 J/m²). The dipole is unchecked. Where two metals' barriers were calculated to differ by 0.65 eV or more, the measured difference was typically a third of that, so a ranking of metals is the calculation's, and may not hold in real contacts. The 25 electron barriers that were calculated at 0.6 eV or less, with 1.5 eV or more for holes, were 0.5 eV too low on average. About a fifth of the library was added after this comparison: most of its magnets, ordered alloys and semimetals, every crystal of over 24 atoms, and those with Pr, Nd or a noble gas. Eleven electron barriers with those metals, seven of them Cr's, were then 0.77 eV off, or 0.43 without Cr on BN, which was 2.2 eV too low. Three more were stopped unfinished.", "properties": {"electron barrier": {"bar": "missed, with an error in a change of substrate of 0.63 eV, against a bar of 0.40 and 1.31 for predicting no change", "least_change_taken_as_resolved": "0.65 eV"}, "hole barrier": {"bar": "missed, with an error in a change of substrate of 0.80 eV, against a bar of 0.40 and 1.71 for predicting no change", "least_change_taken_as_resolved": "0.8 eV"}}, "failed": {"a barrier's change between two metals on one substrate": "an error of 0.44 eV, against a bar of 0.40 and 0.38 for predicting no change", "work of separation": "an error in a change of 1.04 J/m², against a bar of 0.45 and 0.54 for predicting no change"}}, "known_limit": "Against measurements of liquid metals on crystals with a gap, this method's works of separation did worse than predicting no change. They are those of ideal, clean faces, and can be many times the measured ones, above all on diamond, SiC and nitrides. Our DFT code often warns that a k-mesh, which is shifted off Γ, lacks the crystal's symmetry. For 107 bulk crystals with that warning, the HSE06 gaps were within 0.1 eV of VASP's. Its effect on the slabs is untested.", "warnings": ["GeSb₂Te₄ is a small ordered cell, which stands for a crystal whose mixed atoms are usually disordered. Its gap and band edges may differ from a random one's by a few tenths of an eV.", "Nothing tests how far the two crystals would react in time, or whether this interface could be grown. Other faces, endings or oxygen contents can give very different values."], "caution": "Some of these results are doubtful; see the notes after them.", "substrate": {"formula": "GeSb2Te4", "space_group": "R-3m", "lattice_lengths_A": [4.26, 4.26, 41.25], "face": "(0001)", "cells_in_the_ending": 1, "outer_planes_before_relaxing": "Te, Sb at 1.7 Å", "on_the_relaxed_bare_face": "each element's outermost atom lies at a depth of 0.0 Å for Te, 1.7 Å for Sb and 5.4 Å for Ge", "hse06_gap_eV": 0.12, "r2scan_rvv10_gap_without_spin_orbit_coupling_eV": 0.31, "spin_orbit_coupling_included": true, "bare_ionisation_energy_eV": 4.57, "bare_electron_affinity_eV": 4.44}, "film": {"formula": "LaPd3", "space_group": "Pm-3m", "lattice_lengths_A": [4.184, 4.184, 4.184], "face": "(111)", "cells_in_the_ending": 1, "outer_planes_before_relaxing": "LaPd₃, LaPd₃ at 2.4 Å", "on_the_relaxed_bare_face": "each element's outermost atom lies at a depth of 0.0 Å for La and 0.5 Å for Pd", "note": "The lattice lengths are the unstrained crystal's, and the bare levels the strained film's.", "bare_work_function_eV": 3.29}, "fit": "4 cells of LaPd₃(111) on 7 of GeSb₂Te₄(0001), with [01-1] along [41-50], in 110.0 Å² and 178 atoms; the film is strained by −4.8% and −4.8% in the plane and +4.7% along its normal", "values": {"electron_barrier_eV": 0.09, "hole_barrier_eV": 0.03, "work_of_separation_J_per_m2": 1.22, "shortest_distance_across_A": 2.66, "interface_dipole_eV": -1.24}, "standard_errors": {"electron_barrier_eV": 0.2, "hole_barrier_eV": 0.2, "interface_dipole_eV": 0.2}, "definitions": {"electron_barrier_eV": "The substrate's conduction edge less the Fermi level.", "hole_barrier_eV": "The Fermi level less the substrate's valence edge.", "work_of_separation_J_per_m2": "The energy to part the interface into two relaxed slabs, with the film still strained.", "shortest_distance_across_A": "The shortest distance between an atom of the substrate and one of the film.", "interface_dipole_eV": "How far joining raises the film's levels against the substrate's, from where a common vacuum level puts them.", "standard_errors": "Rough allowances for tied endings, a field in a slab, charge in r²SCAN's bands or a semimetal's gap on the k-mesh. They aren't statistical, and leave out the method's own error."}, "search": ["the learned potential PET-MAD, with D3's dispersion, relaxed 32 placings, and has a work of separation of 1.38 J/m² for this one", "GeSb₂Te₄ ends, before relaxing and in one cell of its face, in Te, Sb at 1.7 Å", "LaPd₃ ends, before relaxing and in one cell of its face, in LaPd₃, LaPd₃ at 2.4 Å"], "other_endings": [], "bonding": "shortest distance across 2.66 Å (Pd–Te, the film's atom first); contacts within 1.17 times their covalent radii and 0.7 Å of both atoms' shortest: Pd–Te 12.7 per nm² at 2.66–3.17 Å, La–Te 5.5 per nm² at 3.20–3.43 Å, La–Sb 3.6 per nm² at 3.51–3.99 Å", "structure": {"cell_A": [[-2.13, 11.067, 0.0], [-8.52, -7.378, 0.0], [0.0, 0.0, 51.2]], "symbols": "Te Sb Te Ge Te Sb Te Te Sb Te Ge Te Sb Te Te Sb Te Ge Te Sb Te Te Sb Te Ge Te Sb Te Te Sb Te Ge Te Sb Te Te Sb Te Ge Te Sb Te Te Sb Te Ge Te Sb Te Te Sb Te Ge Te Sb Te Te Sb Te Ge Te Sb Te Te Sb Te Ge Te Sb Te Te Sb Te Ge Te Sb Te Te Sb Te Ge Te Sb Te Te Sb Te Ge Te Sb Te Te Sb Te Ge Te Sb Te La Pd Pd Pd La Pd Pd Pd La Pd Pd Pd La Pd Pd Pd La Pd Pd Pd La Pd Pd Pd La Pd Pd Pd La Pd Pd Pd La Pd Pd Pd La Pd Pd Pd La Pd Pd Pd La Pd Pd Pd La Pd Pd Pd La Pd Pd Pd La Pd Pd Pd La Pd Pd Pd La Pd Pd Pd La Pd Pd Pd La Pd Pd Pd La Pd Pd Pd", "substrate_atoms": 98, "positions_from_the_learned_potential_A": [[-6.39, -1.23, 6.75], [-4.25, -2.46, 8.45], [-6.39, -3.69, 10.46], [-6.39, -1.23, 12.12], [-4.26, -2.46, 13.81], [-4.26, -0.0, 15.81], [-6.39, -1.23, 17.51], [-4.26, -2.46, 20.47], [-6.39, -3.69, 22.17], [-6.39, -1.23, 24.18], [-4.26, -2.46, 25.87], [-4.25, -0.01, 27.36], [-6.37, -1.22, 29.45], [-4.69, -2.62, 31.98], [-8.52, 2.46, 6.75], [-6.38, 1.23, 8.45], [-8.52, 0.0, 10.46], [-8.52, 2.46, 12.12], [-6.39, 1.23, 13.81], [-6.39, 3.69, 15.81], [-8.52, 2.46, 17.51], [-6.39, 1.23, 20.47], [-8.52, 0.0, 22.17], [-8.52, 2.46, 24.18], [-6.39, 1.23, 25.87], [-6.46, 3.75, 27.69], [-8.56, 2.53, 29.38], [-6.43, 1.05, 31.37], [-4.26, 2.46, 6.75], [-2.12, 1.23, 8.45], [-4.26, 0.0, 10.46], [-4.26, 2.46, 12.12], [-2.13, 1.23, 13.81], [-2.13, 3.69, 15.81], [-4.26, 2.46, 17.51], [-2.13, 1.23, 20.47], [-4.26, 0.0, 22.17], [-4.26, 2.46, 24.18], [-2.13, 1.23, 25.87], [-2.09, 3.56, 27.55], [-4.06, 1.97, 29.71], [-0.6, 0.62, 32.02], [-6.39, 6.15, 6.75], [-4.25, 4.92, 8.45], [-6.39, 3.69, 10.46], [-6.39, 6.15, 12.12], [-4.26, 4.92, 13.81], [-4.26, 7.38, 15.81], [-6.39, 6.15, 17.51], [-4.26, 4.92, 20.47], [-6.39, 3.69, 22.17], [-6.39, 6.15, 24.18], [-4.26, 4.92, 25.87], [-4.27, 7.42, 27.44], [-6.14, 6.15, 29.67], [-2.98, 3.57, 31.94], [-8.52, -4.92, 6.75], [-8.51, 4.92, 8.45], [-8.52, -7.38, 10.46], [-8.52, -4.92, 12.12], [-8.52, 4.92, 13.81], [-6.39, -3.69, 15.81], [-8.52, -4.92, 17.51], [-8.52, 4.92, 20.47], [-10.65, 3.69, 22.17], [-8.52, -4.92, 24.18], [-8.52, 4.92, 25.87], [-6.45, -3.68, 27.49], [-8.49, -4.73, 29.36], [-7.76, 4.81, 31.71], [-2.13, 6.15, 6.75], [-8.51, -2.46, 8.45], [-2.13, 3.69, 10.46], [-2.13, 6.15, 12.12], [-8.52, -2.46, 13.81], [-8.52, -0.0, 15.81], [-2.13, 6.15, 17.51], [-8.52, -2.46, 20.47], [-2.13, 3.69, 22.17], [-2.13, 6.15, 24.18], [-8.52, -2.46, 25.87], [-8.43, 0.04, 27.63], [-3.21, 5.77, 29.85], [-8.62, -2.21, 30.83], [-2.13, -1.23, 6.75], [-2.12, 8.61, 8.45], [-4.26, 7.38, 10.46], [-2.13, -1.23, 12.12], [-2.13, 8.61, 13.81], [-0.0, -0.0, 15.81], [-2.13, -1.23, 17.51], [-2.13, 8.61, 20.47], [-4.26, 7.38, 22.17], [-2.13, -1.23, 24.18], [-2.13, 8.61, 25.87], [-10.61, 3.66, 27.51], [-2.57, -0.46, 30.09], [-2.85, 8.05, 31.49], [-4.8, -2.84, 44.45], [-2.14, 9.14, 43.96], [-2.65, -1.01, 43.96], [-4.25, 7.31, 43.96], [-4.78, 5.76, 41.53], [-3.21, -2.54, 41.6], [-2.64, 7.59, 41.6], [-5.31, -4.36, 41.6], [-3.72, 8.84, 39.06], [-6.38, -3.15, 39.06], [-5.85, 6.99, 39.06], [-4.25, -1.31, 39.06], [-4.79, -2.84, 36.6], [-2.09, 9.14, 36.51], [-2.68, -0.98, 36.54], [-4.26, 7.28, 36.48], [-4.83, 5.84, 33.33], [-3.17, -2.48, 34.21], [-5.91, -1.57, 34.19], [-5.35, -4.39, 34.1], [-1.6, 6.38, 44.45], [-5.33, -0.08, 43.96], [-7.98, 0.84, 43.96], [-7.45, -1.91, 43.96], [-7.98, -3.46, 41.53], [-8.54, -0.7, 41.6], [-5.84, -1.63, 41.6], [-2.12, 4.86, 41.6], [-6.91, -0.39, 39.06], [-3.19, 6.07, 39.06], [-9.04, -2.23, 39.06], [-9.58, 0.53, 39.06], [-1.59, 6.39, 36.62], [-5.29, -0.06, 36.49], [-7.99, 0.87, 36.48], [-7.46, -1.94, 36.53], [-8.01, -3.45, 33.71], [-8.54, -0.68, 34.14], [-2.71, 7.64, 34.14], [-2.16, 4.84, 34.24], [-5.86, 2.69, 44.45], [-1.07, 3.61, 43.96], [-3.72, 4.53, 43.96], [-3.19, 1.78, 43.96], [-3.72, 0.23, 41.53], [-4.28, 2.99, 41.6], [-1.58, 2.06, 41.6], [-6.38, 1.17, 41.6], [-2.65, 3.3, 39.06], [-7.45, 2.38, 39.06], [-4.78, 1.46, 39.06], [-5.32, 4.22, 39.06], [-5.86, 2.69, 36.63], [-1.04, 3.61, 36.54], [-3.75, 4.56, 36.57], [-3.2, 1.74, 36.52], [-3.77, 0.29, 33.32], [-4.27, 3.01, 34.24], [-6.93, 3.96, 34.17], [-6.41, 1.12, 34.12], [-0.54, 0.85, 44.45], [-6.4, 5.45, 43.96], [-6.91, -4.7, 43.96], [-8.51, 3.62, 43.96], [-9.04, 2.08, 41.53], [-7.47, -6.23, 41.6], [-6.9, 3.9, 41.6], [-1.05, -0.67, 41.6], [-7.98, 5.15, 39.06], [-2.12, 0.53, 39.06], [-10.11, 3.3, 39.06], [-8.51, -5.0, 39.06], [-0.53, 0.84, 36.63], [-6.36, 5.47, 36.48], [-6.92, -4.67, 36.53], [-8.52, 3.58, 36.52], [-9.02, 2.05, 33.37], [-7.41, -6.22, 34.2], [-1.63, 2.09, 34.16], [-1.09, -0.73, 34.25]], "relaxed_positions_A": [[-6.39, -1.23, 6.75], [-4.25, -2.46, 8.45], [-6.39, -3.69, 10.46], [-6.39, -1.23, 12.12], [-4.26, -2.46, 13.81], [-4.26, 0.0, 15.81], [-6.39, -1.23, 17.51], [-4.26, -2.46, 20.47], [-6.39, -3.69, 22.17], [-6.39, -1.23, 24.18], [-4.26, -2.46, 25.87], [-4.24, -0.03, 27.37], [-6.34, -1.16, 29.53], [-4.74, -2.66, 32.04], [-8.52, 2.46, 6.75], [-6.38, 1.23, 8.45], [-8.52, 0.0, 10.46], [-8.52, 2.46, 12.12], [-6.39, 1.23, 13.81], [-6.39, 3.69, 15.81], [-8.52, 2.46, 17.51], [-6.39, 1.23, 20.47], [-8.52, 0.0, 22.17], [-8.52, 2.46, 24.18], [-6.39, 1.23, 25.87], [-6.43, 3.78, 27.7], [-8.51, 2.59, 29.33], [-6.5, 1.09, 31.4], [-4.26, 2.46, 6.75], [-2.12, 1.23, 8.45], [-4.26, 0.0, 10.46], [-4.26, 2.46, 12.12], [-2.13, 1.23, 13.81], [-2.13, 3.69, 15.81], [-4.26, 2.46, 17.51], [-2.13, 1.23, 20.47], [-4.26, 0.0, 22.17], [-4.26, 2.46, 24.18], [-2.13, 1.23, 25.87], [-2.13, 3.59, 27.52], [-4.0, 2.04, 29.75], [-0.6, 0.68, 32.09], [-6.39, 6.15, 6.75], [-4.25, 4.92, 8.45], [-6.39, 3.69, 10.46], [-6.39, 6.15, 12.12], [-4.26, 4.92, 13.81], [-4.26, 7.38, 15.81], [-6.39, 6.15, 17.51], [-4.26, 4.92, 20.47], [-6.39, 3.69, 22.17], [-6.39, 6.15, 24.18], [-4.26, 4.92, 25.87], [-4.27, 7.43, 27.43], [-6.18, 6.25, 29.75], [-2.95, 3.61, 31.97], [-8.52, -4.92, 6.75], [-8.51, 4.92, 8.45], [-8.52, -7.38, 10.46], [-8.52, -4.92, 12.12], [-8.52, 4.92, 13.81], [-6.39, -3.69, 15.81], [-8.52, -4.92, 17.51], [-8.52, 4.92, 20.47], [-10.65, 3.69, 22.17], [-8.52, -4.92, 24.18], [-8.52, 4.92, 25.87], [-6.48, -3.68, 27.49], [-8.54, -4.7, 29.31], [-7.77, 4.77, 31.66], [-2.13, 6.15, 6.75], [-8.51, -2.46, 8.45], [-2.13, 3.69, 10.46], [-2.13, 6.15, 12.12], [-8.52, -2.46, 13.81], [-8.52, 0.0, 15.81], [-2.13, 6.15, 17.51], [-8.52, -2.46, 20.47], [-2.13, 3.69, 22.17], [-2.13, 6.15, 24.18], [-8.52, -2.46, 25.87], [-8.43, 0.04, 27.62], [-3.27, 5.81, 29.92], [-8.62, -2.2, 30.78], [-2.13, -1.23, 6.75], [-2.12, 8.61, 8.45], [-4.26, 7.38, 10.46], [-2.13, -1.23, 12.12], [-2.13, 8.61, 13.81], [0.0, 0.0, 15.81], [-2.13, -1.23, 17.51], [-2.13, 8.61, 20.47], [-4.26, 7.38, 22.17], [-2.13, -1.23, 24.18], [-2.13, 8.61, 25.87], [-10.6, 3.66, 27.49], [-2.52, -0.35, 30.12], [-2.82, 8.08, 31.53], [-4.81, -2.85, 44.51], [-2.16, 9.13, 44.02], [-2.67, -1.02, 44.02], [-4.27, 7.31, 44.02], [-4.8, 5.76, 41.59], [-3.23, -2.55, 41.66], [-2.66, 7.58, 41.66], [-5.33, -4.37, 41.66], [-3.74, 8.83, 39.12], [-6.4, -3.16, 39.12], [-5.87, 6.98, 39.12], [-4.27, -1.32, 39.12], [-4.81, -2.87, 36.64], [-2.11, 9.12, 36.54], [-2.7, -1.0, 36.58], [-4.27, 7.27, 36.53], [-4.85, 5.8, 33.42], [-3.19, -2.5, 34.24], [-5.93, -1.6, 34.24], [-5.39, -4.44, 34.11], [-1.62, 6.37, 44.51], [-5.35, -0.09, 44.02], [-7.99, 0.83, 44.02], [-7.47, -1.92, 44.02], [-8.0, -3.47, 41.59], [-8.55, -0.71, 41.66], [-5.85, -1.64, 41.66], [-2.14, 4.85, 41.66], [-6.93, -0.4, 39.12], [-3.2, 6.06, 39.12], [-9.06, -2.24, 39.12], [-9.59, 0.53, 39.12], [-1.6, 6.37, 36.69], [-5.32, -0.08, 36.53], [-8.01, 0.85, 36.53], [-7.47, -1.95, 36.58], [-8.06, -3.49, 33.65], [-8.55, -0.73, 34.22], [-2.73, 7.6, 34.18], [-2.18, 4.81, 34.32], [-5.88, 2.68, 44.51], [-1.09, 3.6, 44.02], [-3.73, 4.52, 44.02], [-3.21, 1.77, 44.02], [-3.74, 0.22, 41.59], [-4.29, 2.98, 41.66], [-1.59, 2.05, 41.66], [-6.4, 1.16, 41.66], [-2.67, 3.29, 39.12], [-7.46, 2.37, 39.12], [-4.8, 1.45, 39.12], [-5.33, 4.22, 39.12], [-5.88, 2.67, 36.69], [-1.06, 3.59, 36.59], [-3.77, 4.54, 36.61], [-3.22, 1.73, 36.58], [-3.8, 0.29, 33.33], [-4.3, 2.98, 34.27], [-6.96, 3.92, 34.19], [-6.43, 1.09, 34.17], [-0.55, 0.84, 44.51], [-6.42, 5.44, 44.02], [-6.93, -4.71, 44.02], [-8.53, 3.62, 44.02], [-9.06, 2.07, 41.59], [-7.49, -6.24, 41.66], [-6.92, 3.89, 41.66], [-1.07, -0.68, 41.66], [-8.0, 5.14, 39.12], [-2.14, 0.53, 39.12], [-10.13, 3.29, 39.12], [-8.53, -5.01, 39.12], [-0.55, 0.82, 36.68], [-6.39, 5.45, 36.51], [-6.94, -4.69, 36.57], [-8.54, 3.57, 36.58], [-9.04, 2.01, 33.51], [-7.44, -6.25, 34.27], [-1.68, 2.06, 34.23], [-1.12, -0.76, 34.27]], "largest_force_eV_per_A": 0.023}, "notes_on_the_results": {"warnings": ["Spin–orbit coupling may close or invert GeSb₂Te₄'s gap, so its edges may be out by a few tenths of an eV.", "The Fermi level has reached r²SCAN's own valence band, whose carriers hold it back, so the barriers are less sure. The edges are read just behind the relaxed atoms.", "The joined cell has rearranged, moving an atom of Te in GeSb₂Te₄ by 2.0 Å, and another search could end elsewhere.", "The comparison with measurements had no search of the whole zone, and took every spin–orbit shift from r²SCAN, so it doesn't test how the edges of GeSb₂Te₄ are found here."]}, "run_times": ["structure search with the learned potential PET-MAD and D3 (178 atoms): 424 s on 16 vCPUs (AMD EPYC).", "r²SCAN+rVV10 potentials and edges of a bulk crystal in our DFT code (7 atoms): 18 s on 16 vCPUs (Intel Xeon).", "HSE06 band edges of a bulk crystal in our DFT code (7 atoms): 31 s on 16 vCPUs (AMD EPYC).", "r²SCAN+rVV10 relaxation of a slab in our DFT code, 3 runs (80 to 178 atoms): 43 to 1,205 s each on 16 vCPUs (AMD EPYC, Intel Xeon).", "r²SCAN+rVV10 single point of a slab in our DFT code (178 atoms): 489 s on 60 vCPUs (AMD EPYC).", "r²SCAN+rVV10 single point of a slab in our DFT code, 2 runs (80 to 98 atoms): 121 to 193 s each on 16 vCPUs (AMD EPYC, Intel Xeon).", "HSE06 band edges of GeSb₂Te₄, at listed points and over the zone, in our DFT code (7 atoms): 35 s on 16 vCPUs (Intel Xeon).", "HSE06 band edges of GeSb₂Te₄ over the zone, without and with spin–orbit coupling, each started from r²SCAN, in our DFT code (7 atoms): 131 s on 16 vCPUs (Intel Xeon)."]}